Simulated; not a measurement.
{"material": "P6₃mc GaN(11-20) on Fm-3m Ba₂MgWO₆(111)", "family": "junctions of semiconductors and insulators", "design": {"substrate": "Ba2MgWO6", "film": "GaN", "fit": 1}, "method": "One abrupt interface between two stoichiometric slabs in vacuum, at 0 K, with the film strained to the substrate. Indices are on the axes of each space group's standard setting. Each crystal was relaxed beforehand in r²SCAN+rVV10 in VASP. The learned potential PET-MAD ranked its faces and endings, and with D3 chose the arrangement, and but for magnetic metals and some other magnets set the film's thinning and inner displacements and each slab's far face, which DFT holds as they are. r²SCAN+rVV10 in our DFT code (PAW, 480 eV, dipole correction) relaxed up to 6 Å on each side of the interface, and the same atoms of each slab alone, for up to three pairs of endings. The values are those of the pair with the highest work of separation less the cost of its two cuts, which is the potential's less what the bare slabs gain in DFT. Band edges are those of the unstrained bulk crystals in HSE06, plus any spin–orbit shift from r²SCAN in VASP, lined up by the atoms' potentials in each slab's middle, and followed to the interface along any field there.", "check_against_measurements": {"summary": "The valence offsets were compared with published measurements on 103 pairs, whatever face was measured, and the conduction offsets on 40, many of them derived from measured gaps. They were 0.91 and 0.93 eV off (root mean square). Half of the valence offsets were within 0.38 eV, but 19 missed by over 1 eV, and the worst by 3.9 eV. Sorted afterwards, those with a face that is said to be made neutral by a partly filled plane, or with a warning of a field, did no better than predicting no change, and those with a gap of over 6 eV were about 1.2 eV off. The work and the dipole are unchecked. About a fifth of the library was added after this comparison: most of its magnets, ordered alloys and semimetals, every crystal of over 24 atoms, and those with Pr, Nd or a noble gas.", "properties": {"valence offset": {"bar": "missed, with a mean error in a change of 0.92 eV, against a bar of 0.35 and 1.76 for predicting no change", "least_change_taken_as_resolved": "0.95 eV"}, "conduction offset": {"bar": "missed, with a mean error in a change of 0.70 eV, against a bar of 0.35 and 1.42 for predicting no change", "least_change_taken_as_resolved": "0.95 eV"}}}, "known_limit": "Our DFT code often warns that a k-mesh, which is shifted off Γ, lacks the crystal's symmetry. For 107 bulk crystals with that warning, the HSE06 gaps were within 0.1 eV of VASP's. Its effect on the slabs is untested.", "warnings": ["Nothing tests how far the two crystals would react in time, or whether this interface could be grown. Other faces, endings or oxygen contents can give very different values."], "caution": "Some of these results are doubtful; see the notes after them.", "substrate": {"formula": "Ba2MgWO6", "space_group": "Fm-3m", "lattice_lengths_A": [8.076, 8.076, 8.076], "face": "(111)", "cells_in_the_ending": 2, "outer_planes_before_relaxing": "Mg, Ba₂O₆ at 1.2 Å, W₂ at 2.3 Å", "on_the_relaxed_bare_face": "each element's outermost atom lies at a depth of 0.0 Å for Mg, 0.6 Å for O, 0.7 Å for Ba and 1.8 Å for W", "hse06_gap_eV": 4.29, "r2scan_rvv10_gap_without_spin_orbit_coupling_eV": 3.31, "spin_orbit_coupling_included": true, "bare_ionisation_energy_eV": 5.01, "bare_electron_affinity_eV": 0.72}, "film": {"formula": "GaN", "space_group": "P6_3mc", "lattice_lengths_A": [3.182, 3.182, 5.183], "face": "(11-20)", "cells_in_the_ending": 1, "outer_planes_before_relaxing": "Ga₂N₂, Ga₂N₂ at 1.6 Å", "on_the_relaxed_bare_face": "each element's outermost atom lies at a depth of 0.0 Å for N and 0.2 Å for Ga", "note": "The lattice lengths are the unstrained crystal's, and the bare levels the strained film's.", "hse06_gap_eV": 3.2, "r2scan_rvv10_gap_without_spin_orbit_coupling_eV": 2.32, "spin_orbit_coupling_included": true, "bare_ionisation_energy_eV": 6.59, "bare_electron_affinity_eV": 3.39}, "fit": "2 cells of GaN(11-20) on 2 of Ba₂MgWO₆(111), with [1-100] along [1-10], in 56.5 Å² and 176 atoms; the film is strained by +3.6% and −4.6% in the plane and +0.2% along its normal", "values": {"valence_offset_eV": 1.17, "conduction_offset_eV": 0.08, "work_of_separation_J_per_m2": 1.19, "shortest_distance_across_A": 1.93, "interface_dipole_eV": 2.76, "alignment": "between types I and II, as the two conduction edges are nearly level"}, "standard_errors": {}, "definitions": {"valence_offset_eV": "The film's valence edge less the substrate's.", "conduction_offset_eV": "The film's conduction edge less the substrate's.", "work_of_separation_J_per_m2": "The energy to part the interface into two relaxed slabs, with the film still strained.", "shortest_distance_across_A": "The shortest distance between an atom of the substrate and one of the film.", "interface_dipole_eV": "How far joining raises the film's levels against the substrate's, from where a common vacuum level puts them."}, "search": ["the learned potential PET-MAD, with D3's dispersion, relaxed 32 placings, and has a work of separation of 1.19 J/m² for this one", "Ba₂MgWO₆(111) is made neutral by a partly filled outer plane, and ends, before relaxing and in 2 cells of its face, in Mg, Ba₂O₆ at 1.2 Å, W₂ at 2.3 Å", "GaN ends, before relaxing and in one cell of its face, in Ga₂N₂, Ga₂N₂ at 1.6 Å"], "other_endings": [], "bonding": "shortest distance across 1.93 Å (Ga–O, the film's atom first); contacts within 1.17 times their covalent radii and 0.7 Å of both atoms' shortest: Ga–O 3.5 per nm² at 1.93–1.99 Å, N–Mg 1.8 per nm² at 2.17 Å, N–Ba 3.5 per nm² at 2.77–2.83 Å, Ga–Ba 3.5 per nm² at 3.17–3.48 Å", "structure": {"cell_A": [[-2.855, 4.945, 0.0], [-8.566, -4.945, 0.0], [0.0, 0.0, 50.4]], "symbols": "Mg Ba Ba O O O O O O W W O O O O O O Ba Ba Mg Mg Ba Ba O O O O O O W W O O O O O O Ba Ba Mg Mg Ba Ba O O O O O O W W O O O O O O Ba Ba Mg Mg Ba Ba O O O O O O W W O O O O O O Ba Ba Mg Ga Ga N N Ga Ga N N Ga Ga N N Ga Ga N N Ga Ga N N Ga Ga N N Ga Ga N N Ga Ga N N Ga Ga N N Ga Ga N N Ga Ga N N Ga Ga N N Ga Ga N N Ga Ga N N Ga Ga N N Ga Ga N N Ga Ga N N Ga Ga N N Ga Ga N N Ga Ga N N Ga Ga N N Ga Ga N N Ga Ga N N Ga Ga N N", "substrate_atoms": 80, "positions_from_the_learned_potential_A": [[-2.86, -1.65, 6.76], [-11.29, 0.07, 7.4], [-5.85, -0.08, 7.52], [-7.06, -2.51, 7.53], [-8.56, 0.09, 7.54], [-7.22, 2.43, 7.38], [-4.2, 2.42, 7.32], [-2.86, 0.1, 7.32], [-1.51, 2.43, 7.48], [-8.6, 1.63, 8.54], [-2.82, 1.67, 8.49], [-7.16, 0.88, 9.68], [-5.67, -1.7, 9.68], [-9.94, 0.85, 9.7], [-1.5, 0.82, 9.62], [-2.89, 3.23, 9.62], [-4.24, 0.85, 9.6], [-5.73, 3.28, 9.84], [-8.56, -1.64, 9.68], [-11.42, 0.0, 10.89], [-5.71, -0.0, 10.88], [-8.57, 1.65, 12.06], [-2.86, 1.65, 12.06], [-4.22, -0.86, 12.11], [-5.71, 1.72, 12.11], [-1.49, -0.86, 12.11], [-9.93, -0.86, 12.11], [-8.57, -3.22, 12.11], [-7.2, -0.86, 12.11], [-2.86, -1.65, 13.23], [-8.57, -1.65, 13.23], [-4.35, 2.51, 14.34], [-2.86, -0.07, 14.34], [-4.22, -2.44, 14.34], [-7.2, -2.44, 14.34], [-8.57, -0.07, 14.34], [-9.93, -2.44, 14.34], [-11.42, -0.0, 14.39], [-5.71, -0.0, 14.39], [-5.71, -3.3, 15.56], [-2.86, 1.65, 15.56], [-2.86, -1.65, 16.73], [-8.57, -1.65, 16.73], [-1.36, 0.79, 16.78], [-2.86, 3.37, 16.78], [-7.2, -4.16, 16.78], [-7.08, 0.79, 16.78], [-5.71, -1.58, 16.78], [-4.35, 0.79, 16.78], [-11.42, -0.0, 17.89], [-5.71, -0.0, 17.89], [-10.06, -0.79, 19.01], [-8.57, -3.37, 19.01], [-1.36, -0.79, 19.01], [-4.35, -0.79, 19.01], [-5.71, 1.58, 19.01], [-7.08, -0.79, 19.01], [-5.71, -3.3, 19.06], [-2.86, 1.65, 19.06], [-2.85, -1.64, 20.23], [-8.58, -1.68, 20.25], [-0.05, -0.02, 21.42], [-5.66, 0.01, 21.32], [-7.08, -2.37, 21.61], [-8.64, 0.14, 21.29], [-4.41, -2.4, 21.49], [-4.19, 2.37, 21.36], [-2.8, 0.05, 21.52], [-1.4, 2.34, 21.57], [-8.6, 1.51, 22.52], [-2.9, 1.71, 22.67], [-7.17, 0.75, 23.42], [-5.66, -1.72, 24.2], [-9.85, 0.79, 23.61], [-1.69, 0.97, 24.08], [-2.96, 3.31, 23.45], [-4.36, 0.94, 23.62], [-2.91, -1.58, 23.55], [-8.59, -1.85, 23.91], [-5.81, 0.19, 24.68], [-7.13, 0.1, 43.41], [-8.52, -2.44, 43.41], [-8.8, -0.62, 43.64], [-1.41, 1.42, 43.64], [-5.7, -2.17, 42.09], [-9.77, -0.07, 42.08], [-7.37, -3.12, 42.04], [-2.86, 3.91, 42.04], [-7.14, 0.31, 40.43], [-8.34, -2.55, 40.43], [-8.81, -0.65, 40.46], [-1.44, 1.43, 40.46], [-5.71, -2.15, 38.86], [-9.76, -0.08, 38.86], [-7.37, -3.13, 38.86], [-2.87, 3.91, 38.86], [-7.14, 0.32, 37.27], [-8.33, -2.55, 37.26], [-8.8, -0.65, 37.26], [-1.44, 1.44, 37.27], [-5.71, -2.15, 35.67], [-9.76, -0.08, 35.67], [-7.37, -3.13, 35.67], [-2.87, 3.91, 35.67], [-7.14, 0.32, 34.08], [-8.33, -2.55, 34.08], [-8.8, -0.65, 34.08], [-1.44, 1.44, 34.08], [-5.71, -2.15, 32.48], [-9.76, -0.08, 32.48], [-7.37, -3.13, 32.48], [-2.87, 3.91, 32.48], [-7.13, 0.3, 30.9], [-8.34, -2.56, 30.9], [-8.8, -0.65, 30.9], [-1.45, 1.43, 30.87], [-5.71, -2.17, 29.25], [-9.77, -0.06, 29.34], [-7.39, -3.11, 29.3], [-2.87, 3.93, 29.32], [-7.1, 0.25, 27.69], [-8.37, -2.52, 27.7], [-8.82, -0.61, 27.68], [-1.47, 1.46, 27.61], [-5.63, -2.41, 25.99], [-10.09, 0.09, 26.4], [-7.39, -3.04, 26.17], [-2.97, 3.97, 26.18], [-2.85, 2.57, 43.41], [-4.24, 0.03, 43.41], [-4.52, 1.85, 43.64], [-5.69, -1.05, 43.64], [-1.42, 0.3, 42.09], [-5.49, 2.4, 42.08], [-3.08, -0.65, 42.04], [-7.15, 1.44, 42.04], [-2.85, 2.78, 40.43], [-4.06, -0.08, 40.43], [-4.52, 1.82, 40.46], [-5.72, -1.05, 40.46], [-1.43, 0.32, 38.86], [-5.48, 2.39, 38.86], [-3.09, -0.65, 38.86], [-7.15, 1.44, 38.86], [-2.85, 2.79, 37.27], [-4.05, -0.08, 37.26], [-4.52, 1.82, 37.26], [-5.72, -1.04, 37.27], [-1.43, 0.32, 35.67], [-5.48, 2.39, 35.67], [-3.09, -0.65, 35.67], [-7.15, 1.44, 35.67], [-2.85, 2.79, 34.08], [-4.05, -0.08, 34.08], [-4.52, 1.82, 34.08], [-5.72, -1.04, 34.08], [-1.43, 0.32, 32.48], [-5.48, 2.39, 32.48], [-3.09, -0.65, 32.48], [-7.15, 1.44, 32.48], [-2.84, 2.8, 30.89], [-4.05, -0.09, 30.9], [-4.5, 1.81, 30.94], [-5.72, -1.05, 30.87], [-1.43, 0.33, 29.24], [-5.49, 2.39, 29.42], [-3.09, -0.66, 29.32], [-7.14, 1.4, 29.29], [-2.85, 2.83, 27.69], [-4.07, -0.08, 27.73], [-4.47, 1.81, 27.85], [-5.69, -1.11, 27.6], [-1.52, 0.32, 25.96], [-5.62, 2.57, 26.63], [-3.16, -0.64, 26.14], [-6.93, 1.35, 26.12]], "relaxed_positions_A": [[-2.86, -1.65, 6.76], [-11.29, 0.07, 7.4], [-5.85, -0.08, 7.52], [-7.06, -2.51, 7.53], [-8.56, 0.09, 7.54], [-7.22, 2.43, 7.38], [-4.2, 2.42, 7.32], [-2.86, 0.1, 7.32], [-1.51, 2.43, 7.48], [-8.6, 1.63, 8.54], [-2.82, 1.67, 8.49], [-7.16, 0.88, 9.68], [-5.67, -1.7, 9.68], [-9.94, 0.85, 9.7], [-1.5, 0.82, 9.62], [-2.89, 3.23, 9.62], [-4.24, 0.85, 9.6], [-5.73, 3.28, 9.84], [-8.56, -1.64, 9.68], [-11.42, 0.0, 10.89], [-5.71, -0.0, 10.88], [-8.57, 1.65, 12.06], [-2.86, 1.65, 12.06], [-4.22, -0.86, 12.11], [-5.71, 1.72, 12.11], [-1.49, -0.86, 12.11], [-9.93, -0.86, 12.11], [-8.57, -3.22, 12.11], [-7.2, -0.86, 12.11], [-2.86, -1.65, 13.23], [-8.57, -1.65, 13.23], [-4.35, 2.51, 14.34], [-2.86, -0.07, 14.34], [-4.22, -2.44, 14.34], [-7.2, -2.44, 14.34], [-8.57, -0.07, 14.34], [-9.93, -2.44, 14.34], [-11.42, 0.0, 14.39], [-5.71, 0.0, 14.39], [-5.71, -3.3, 15.56], [-2.86, 1.65, 15.56], [-2.86, -1.65, 16.73], [-8.57, -1.65, 16.73], [-1.36, 0.79, 16.78], [-2.86, 3.37, 16.78], [-7.2, -4.16, 16.78], [-7.08, 0.79, 16.78], [-5.71, -1.58, 16.78], [-4.35, 0.79, 16.78], [-11.42, 0.0, 17.89], [-5.71, 0.0, 17.89], [-10.06, -0.79, 19.01], [-8.57, -3.37, 19.01], [-1.36, -0.79, 19.01], [-4.35, -0.79, 19.01], [-5.71, 1.58, 19.01], [-7.08, -0.79, 19.01], [-5.71, -3.3, 19.06], [-2.86, 1.65, 19.06], [-2.85, -1.64, 20.23], [-8.58, -1.68, 20.26], [-0.05, -0.02, 21.42], [-5.67, 0.0, 21.32], [-7.08, -2.38, 21.62], [-8.64, 0.14, 21.3], [-4.41, -2.41, 21.48], [-4.19, 2.37, 21.36], [-2.79, 0.05, 21.52], [-1.4, 2.34, 21.56], [-8.6, 1.51, 22.53], [-2.9, 1.71, 22.66], [-7.16, 0.74, 23.43], [-5.66, -1.73, 24.17], [-9.84, 0.77, 23.62], [-1.68, 0.97, 24.07], [-2.96, 3.31, 23.45], [-4.35, 0.94, 23.63], [-2.9, -1.58, 23.55], [-8.59, -1.85, 23.89], [-5.8, 0.19, 24.68], [-7.14, 0.1, 43.41], [-8.53, -2.44, 43.4], [-8.81, -0.62, 43.64], [-1.42, 1.42, 43.64], [-5.71, -2.17, 42.09], [-9.78, -0.07, 42.08], [-7.37, -3.12, 42.04], [-2.87, 3.91, 42.04], [-7.14, 0.31, 40.42], [-8.35, -2.55, 40.42], [-8.82, -0.65, 40.45], [-1.45, 1.43, 40.46], [-5.72, -2.15, 38.86], [-9.77, -0.08, 38.86], [-7.38, -3.12, 38.86], [-2.87, 3.91, 38.86], [-7.14, 0.32, 37.26], [-8.34, -2.55, 37.26], [-8.81, -0.65, 37.26], [-1.45, 1.44, 37.26], [-5.72, -2.15, 35.67], [-9.77, -0.08, 35.67], [-7.38, -3.12, 35.67], [-2.87, 3.91, 35.67], [-7.14, 0.32, 34.07], [-8.34, -2.55, 34.07], [-8.81, -0.65, 34.07], [-1.45, 1.44, 34.07], [-5.72, -2.15, 32.48], [-9.77, -0.08, 32.48], [-7.38, -3.12, 32.48], [-2.87, 3.91, 32.48], [-7.14, 0.31, 30.89], [-8.35, -2.56, 30.89], [-8.8, -0.65, 30.89], [-1.45, 1.44, 30.87], [-5.72, -2.17, 29.25], [-9.78, -0.06, 29.32], [-7.4, -3.1, 29.3], [-2.87, 3.93, 29.32], [-7.11, 0.25, 27.69], [-8.37, -2.51, 27.69], [-8.83, -0.61, 27.67], [-1.48, 1.47, 27.61], [-5.64, -2.42, 25.98], [-10.1, 0.09, 26.36], [-7.4, -3.04, 26.16], [-2.99, 3.97, 26.17], [-2.86, 2.57, 43.41], [-4.25, 0.03, 43.4], [-4.52, 1.85, 43.64], [-5.7, -1.05, 43.64], [-1.43, 0.31, 42.09], [-5.5, 2.41, 42.08], [-3.09, -0.65, 42.04], [-7.15, 1.44, 42.04], [-2.86, 2.78, 40.42], [-4.07, -0.08, 40.42], [-4.53, 1.83, 40.45], [-5.73, -1.04, 40.46], [-1.43, 0.32, 38.86], [-5.48, 2.39, 38.86], [-3.1, -0.65, 38.86], [-7.16, 1.44, 38.86], [-2.86, 2.79, 37.26], [-4.06, -0.08, 37.26], [-4.52, 1.82, 37.26], [-5.73, -1.03, 37.26], [-1.43, 0.32, 35.67], [-5.48, 2.39, 35.67], [-3.1, -0.65, 35.67], [-7.16, 1.44, 35.67], [-2.86, 2.79, 34.07], [-4.06, -0.08, 34.07], [-4.52, 1.82, 34.07], [-5.73, -1.03, 34.07], [-1.43, 0.32, 32.48], [-5.48, 2.39, 32.48], [-3.1, -0.65, 32.48], [-7.16, 1.44, 32.48], [-2.85, 2.8, 30.89], [-4.05, -0.09, 30.89], [-4.5, 1.81, 30.93], [-5.72, -1.05, 30.86], [-1.43, 0.34, 29.23], [-5.49, 2.39, 29.41], [-3.09, -0.66, 29.31], [-7.15, 1.41, 29.29], [-2.85, 2.84, 27.68], [-4.07, -0.08, 27.72], [-4.47, 1.81, 27.85], [-5.7, -1.11, 27.6], [-1.54, 0.33, 25.95], [-5.63, 2.57, 26.62], [-3.17, -0.64, 26.14], [-6.94, 1.35, 26.12]], "largest_force_eV_per_A": 0.045}, "notes_on_the_results": {"warnings": ["Ba₂MgWO₆'s bare levels, and so the dipole, are those of its partly filled plane, and may be far from a real surface's. So may the line-up, where the crystals hardly bond."]}, "run_times": ["structure search with the learned potential PET-MAD and D3 (176 atoms): 489 s on 16 vCPUs (AMD EPYC).", "r²SCAN+rVV10 potentials and edges of a bulk crystal in our DFT code, 2 runs (4 to 10 atoms): 6 to 14 s each on 16 vCPUs (AMD EPYC, Intel Xeon).", "HSE06 band edges of a bulk crystal in our DFT code, 2 runs (4 to 10 atoms): 9 to 14 s each on 16 vCPUs (AMD EPYC, Intel Xeon).", "r²SCAN+rVV10 relaxation of a slab in our DFT code, 3 runs (80 to 176 atoms): 60 to 264 s each on 16 vCPUs (AMD EPYC).", "r²SCAN+rVV10 single point of a slab in our DFT code, 3 runs (80 to 176 atoms): 26 to 183 s each on 16 vCPUs (AMD EPYC, Intel Xeon)."]}